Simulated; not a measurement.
{"series": "Au clusters on β-Si₃N₄(10-10) with 4.5 NH₂ and 4.5 NH per nm²", "what_changes": "the number of atoms", "about": "These values are gathered from the members' own records, and the series may have further members that aren't given here. A pair of members is compared in the methods that have both. The methods disagree on it if two put it in opposite orders, each by more than any stated margin, and it's otherwise too close to tell if one is within that margin. Signs are counted likewise. A percentage is null where the mean size is within the margin. Agreement between methods doesn't show that they're right.", "quantities": [{"quantity": "heaped less flat, for the whole cluster (positive if flat is lower), in eV", "methods_and_checks": ["Slab DFT in our DFT code, on the lowest flat and heaped clusters that a search with learned potentials and DFT found. Each semilocal method relaxed those, and any hybrid's or VASP's values are single points. A positive binding is a gain. One that breaks or much stretches a bond of the slab counts as reacted, and is used only where no other was found, or where most clusters react. A cluster is heaped if an atom sits on top of others, or stands over 1.2 Å above one and clearly further from the slab, so an upright one counts. Any other is called flat, and can be tilted, puckered or even three-dimensional. Either may be a saddle. This method missed our own marks against measurements. In r²SCAN+rVV10, dimers' binding on metals had a median error of 47% (0.09 eV; always guessing the measured median gives 34%), too strong in 6 of 14, with the right sign in 10 of 11 changes over 0.1 eV. Lone atoms' binding, nearly all on metals, had a median error of 26% (0.53 eV; always guessing the measured median gives 15%), too strong in 21 of 26, with the right sign in 48 of 62 changes over 0.1 eV. Whether the flat cluster of six is the lower gave the observed wetting in 50 of 59 pairs, and wrongly said 'wets' in 9 and 'does not wet' in 0, while guessing that metals alone are wetted gets 50. No nitride, silica or passivated face was among these. The search can miss a form's lowest cluster, and the slab, its mesh or a sheet's cell can be too small. A search of twice the effort from another seed, on 25 random pairs whose surface mostly stays intact, ended over 0.1 eV lower for 8 of 129 structures and as much higher for 1 (by at most 1.2 eV, or 11% of that one's binding against free atoms). It found 6 forms that the first hadn't, and missed 3. With a denser mesh (and a metal one layer thicker) or a wider sheet, the binding per atom of 12 clusters of four against free atoms moved by at most 0.09 eV (2%). Heaped less flat moved by at most 0.11 eV (10% of its mean size), but for one case whose new search missed the lowest heap, by 2.0 eV."], "members": [{"member": "2 atoms", "note": "Its own record lists doubts.", "r²SCAN+rVV10": 0.8, "PBEsol": 0.81, "rev-vdW-DF2": 0.7, "HSE06+D3(BJ)": 0.68}, {"member": "3 atoms", "note": "Its own record lists doubts.", "r²SCAN+rVV10": 0.77, "PBEsol": 0.66, "rev-vdW-DF2": 0.7}, {"member": "4 atoms", "note": "Its own record lists doubts.", "r²SCAN+rVV10": 0.35, "PBEsol": 0.23, "rev-vdW-DF2": 0.41, "HSE06+D3(BJ)": 0.43}, {"member": "5 atoms", "note": "Its own record lists doubts.", "r²SCAN+rVV10": 0.22, "PBEsol": 0.24, "rev-vdW-DF2": 0.21}, {"member": "6 atoms", "note": "Its own record lists doubts.", "r²SCAN+rVV10": 0.18, "PBEsol": 0.14, "rev-vdW-DF2": 0.17, "HSE06+D3(BJ)": 0.16}], "agreement": {"margin": 0.05, "all methods": {"on_each_member's_sign": {"agree": 5, "disagree": 0}, "on_each_pair's_order": {"agree": 7, "disagree": 0, "too_close_to_tell": 3}}, "PBEsol against r²SCAN+rVV10": {"on_each_member's_sign": {"agree": 5, "disagree": 0}, "on_each_pair's_order": {"agree": 7, "disagree": 0, "too_close_to_tell": 3}, "mean_difference": -0.048, "mean_absolute_difference_as_percent_of_the_mean_size": 12.9, "mean_absolute_difference_in_changes_between_members_as_percent_of_their_mean_size": 22.3}, "rev-vdW-DF2 against r²SCAN+rVV10": {"on_each_member's_sign": {"agree": 5, "disagree": 0}, "on_each_pair's_order": {"agree": 8, "disagree": 0, "too_close_to_tell": 2}, "mean_difference": -0.026, "mean_absolute_difference_as_percent_of_the_mean_size": 10.8, "mean_absolute_difference_in_changes_between_members_as_percent_of_their_mean_size": 21.2}, "HSE06+D3(BJ) against r²SCAN+rVV10": {"on_each_member's_sign": {"agree": 3, "disagree": 0}, "on_each_pair's_order": {"agree": 3, "disagree": 0}, "mean_difference": -0.02, "mean_absolute_difference_as_percent_of_the_mean_size": 16.5, "mean_absolute_difference_in_changes_between_members_as_percent_of_their_mean_size": 32.3}}}, {"quantity": "binding of the last atom, against a lone adatom, in eV", "methods_and_checks": ["Slab DFT in our DFT code, on the lowest flat and heaped clusters that a search with learned potentials and DFT found. Each semilocal method relaxed those, and any hybrid's or VASP's values are single points. A positive binding is a gain. One that breaks or much stretches a bond of the slab counts as reacted, and is used only where no other was found, or where most clusters react. A cluster is heaped if an atom sits on top of others, or stands over 1.2 Å above one and clearly further from the slab, so an upright one counts. Any other is called flat, and can be tilted, puckered or even three-dimensional. Either may be a saddle. This method missed our own marks against measurements. In r²SCAN+rVV10, dimers' binding on metals had a median error of 47% (0.09 eV; always guessing the measured median gives 34%), too strong in 6 of 14, with the right sign in 10 of 11 changes over 0.1 eV. Lone atoms' binding, nearly all on metals, had a median error of 26% (0.53 eV; always guessing the measured median gives 15%), too strong in 21 of 26, with the right sign in 48 of 62 changes over 0.1 eV. Whether the flat cluster of six is the lower gave the observed wetting in 50 of 59 pairs, and wrongly said 'wets' in 9 and 'does not wet' in 0, while guessing that metals alone are wetted gets 50. No nitride, silica or passivated face was among these. The search can miss a form's lowest cluster, and the slab, its mesh or a sheet's cell can be too small. A search of twice the effort from another seed, on 25 random pairs whose surface mostly stays intact, ended over 0.1 eV lower for 8 of 129 structures and as much higher for 1 (by at most 1.2 eV, or 11% of that one's binding against free atoms). It found 6 forms that the first hadn't, and missed 3. With a denser mesh (and a metal one layer thicker) or a wider sheet, the binding per atom of 12 clusters of four against free atoms moved by at most 0.09 eV (2%). Heaped less flat moved by at most 0.11 eV (10% of its mean size), but for one case whose new search missed the lowest heap, by 2.0 eV."], "members": [{"member": "2 atoms", "note": "Its own record lists doubts.", "r²SCAN+rVV10": 2.61, "PBEsol": 2.85, "rev-vdW-DF2": 2.59, "HSE06+D3(BJ)": 2.59}, {"member": "3 atoms", "note": "Its own record lists doubts.", "r²SCAN+rVV10": 0.8, "PBEsol": 0.82, "rev-vdW-DF2": 0.72}, {"member": "4 atoms", "note": "Its own record lists doubts.", "r²SCAN+rVV10": 2.01, "PBEsol": 2.12, "rev-vdW-DF2": 2.03}, {"member": "5 atoms", "note": "Its own record lists doubts.", "r²SCAN+rVV10": 0.84, "PBEsol": 1.02, "rev-vdW-DF2": 0.75}, {"member": "6 atoms", "note": "Its own record lists doubts.", "r²SCAN+rVV10": 2.09, "PBEsol": 2.21, "rev-vdW-DF2": 2.03}], "agreement": {"margin": 0.05, "all methods": {"on_each_member's_sign": {"agree": 5, "disagree": 0}, "on_each_pair's_order": {"agree": 8, "disagree": 0, "too_close_to_tell": 2}}, "PBEsol against r²SCAN+rVV10": {"on_each_member's_sign": {"agree": 5, "disagree": 0}, "on_each_pair's_order": {"agree": 9, "disagree": 0, "too_close_to_tell": 1}, "mean_difference": 0.134, "mean_absolute_difference_as_percent_of_the_mean_size": 8.0, "mean_absolute_difference_in_changes_between_members_as_percent_of_their_mean_size": 10.5}, "rev-vdW-DF2 against r²SCAN+rVV10": {"on_each_member's_sign": {"agree": 5, "disagree": 0}, "on_each_pair's_order": {"agree": 8, "disagree": 0, "too_close_to_tell": 2}, "mean_difference": -0.046, "mean_absolute_difference_as_percent_of_the_mean_size": 3.2, "mean_absolute_difference_in_changes_between_members_as_percent_of_their_mean_size": 5.7}}}, {"quantity": "energy per atom over the bulk metal, in eV", "methods_and_checks": ["Slab DFT in our DFT code, on the lowest flat and heaped clusters that a search with learned potentials and DFT found. Each semilocal method relaxed those, and any hybrid's or VASP's values are single points. A positive binding is a gain. One that breaks or much stretches a bond of the slab counts as reacted, and is used only where no other was found, or where most clusters react. A cluster is heaped if an atom sits on top of others, or stands over 1.2 Å above one and clearly further from the slab, so an upright one counts. Any other is called flat, and can be tilted, puckered or even three-dimensional. Either may be a saddle. This method missed our own marks against measurements. In r²SCAN+rVV10, dimers' binding on metals had a median error of 47% (0.09 eV; always guessing the measured median gives 34%), too strong in 6 of 14, with the right sign in 10 of 11 changes over 0.1 eV. Lone atoms' binding, nearly all on metals, had a median error of 26% (0.53 eV; always guessing the measured median gives 15%), too strong in 21 of 26, with the right sign in 48 of 62 changes over 0.1 eV. Whether the flat cluster of six is the lower gave the observed wetting in 50 of 59 pairs, and wrongly said 'wets' in 9 and 'does not wet' in 0, while guessing that metals alone are wetted gets 50. No nitride, silica or passivated face was among these. The search can miss a form's lowest cluster, and the slab, its mesh or a sheet's cell can be too small. A search of twice the effort from another seed, on 25 random pairs whose surface mostly stays intact, ended over 0.1 eV lower for 8 of 129 structures and as much higher for 1 (by at most 1.2 eV, or 11% of that one's binding against free atoms). It found 6 forms that the first hadn't, and missed 3. With a denser mesh (and a metal one layer thicker) or a wider sheet, the binding per atom of 12 clusters of four against free atoms moved by at most 0.09 eV (2%). Heaped less flat moved by at most 0.11 eV (10% of its mean size), but for one case whose new search missed the lowest heap, by 2.0 eV."], "members": [{"member": "2 atoms", "note": "Its own record lists doubts.", "r²SCAN+rVV10": 1.13, "PBEsol": 1.09, "rev-vdW-DF2": 0.92}, {"member": "3 atoms", "note": "Its own record lists doubts.", "r²SCAN+rVV10": 1.3, "PBEsol": 1.29, "rev-vdW-DF2": 1.11}, {"member": "4 atoms", "note": "Its own record lists doubts.", "r²SCAN+rVV10": 1.09, "PBEsol": 1.07, "rev-vdW-DF2": 0.87}, {"member": "5 atoms", "note": "Its own record lists doubts.", "r²SCAN+rVV10": 1.19, "PBEsol": 1.15, "rev-vdW-DF2": 0.99}, {"member": "6 atoms", "note": "Its own record lists doubts.", "r²SCAN+rVV10": 1.05, "PBEsol": 1.01, "rev-vdW-DF2": 0.86}], "agreement": {"margin": 0.04, "all methods": {"on_each_member's_sign": {"agree": 5, "disagree": 0}, "on_each_pair's_order": {"agree": 8, "disagree": 0, "too_close_to_tell": 2}}, "PBEsol against r²SCAN+rVV10": {"on_each_member's_sign": {"agree": 5, "disagree": 0}, "on_each_pair's_order": {"agree": 8, "disagree": 0, "too_close_to_tell": 2}, "mean_difference": -0.03, "mean_absolute_difference_as_percent_of_the_mean_size": 2.6, "mean_absolute_difference_in_changes_between_members_as_percent_of_their_mean_size": 13.3}, "rev-vdW-DF2 against r²SCAN+rVV10": {"on_each_member's_sign": {"agree": 5, "disagree": 0}, "on_each_pair's_order": {"agree": 8, "disagree": 0, "too_close_to_tell": 2}, "mean_difference": -0.202, "mean_absolute_difference_as_percent_of_the_mean_size": 17.5, "mean_absolute_difference_in_changes_between_members_as_percent_of_their_mean_size": 13.3}}}]}